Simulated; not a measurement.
{"formula": "GaSiS3", "space_group": "P-31m", "property": "Bader charges", "method": {"name": "r²SCAN+rVV10, with Bader's analysis of the density", "program": "our DFT code", "known_error": "In our tests on over 100 crystals, our DFT code's and VASP's mean charges of an element differed by 0.01 e in the median, and by about 0.3 e at most, in perchlorates, where our DFT code's match a calculation with all the electrons."}, "notes": ["A Bader charge is not an oxidation state: in a salt it's usually smaller, and in an alloy it also counts how the atoms share the space.", "Our own script averages the atoms' charges, and gives any maximum of the density on a bond between two like atoms of a non-metal or metalloid to those atoms.", "The remaining notes are on the crystal's structure and ground state.", "The gap in r²SCAN+rVV10 is typically 20 to 30% too narrow, by our tests."], "structure": {"cell": {"a": 5.981, "c": 6.436}, "sites": [["Ga", "2c", "1/3", "2/3", 0], ["Si", "2e", 0, 0, 0.173], ["S", "6k", 0.3483, 0, 0.2448]], "relaxed_in": "r²SCAN+rVV10", "starting_structure": "a guess, made by putting other elements into a structure that a learned potential had relaxed, and scaling its cell"}, "values": {"mean_charges_e": {"Ga": 1.33, "Si": 2.0, "S": -1.11}, "mean_basin_volumes_Å3": {"Ga": 10.9, "Si": 6.8, "S": 26.9}}, "ground_state": {"method": "r²SCAN+rVV10", "program": "our DFT code", "energy_above_hull_meV_per_atom": 107, "magnetic_order": "none"}, "run_times": {"this_property": ["Our DFT code, r²SCAN+rVV10 single point with Bader charges (10 atoms, 294 k-points): 19 s on 4 vCPUs (AMD EPYC)."]}}